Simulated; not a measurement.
{"formula": "Sr2Mg(OH)6", "space_group": "P2_1/c", "property": "effective masses", "method": {"name": "r²SCAN without spin–orbit coupling or phonons, as the bare bands' conductivity masses, averaged over each edge's carriers at 300 K", "program": "The DFT code and BoltzTraP2 26.3.1", "known_error": "We have no test on bands as narrow as its holes', whose masses depend strongly on the functional, and whose real carriers often hop as small polarons, while in our tests the electrons' masses of 12 semiconductors were 8% off HSE06's."}, "notes": ["A carrier's mass is the harmonic mean over directions.", "The distance to the next band is the least at one k-point, among the states within 0.1 eV of the edge.", "The remaining notes are on the crystal's structure and ground state.", "The gap in r²SCAN is typically 20 to 30% too narrow, by our tests."], "structure": {"cell": {"a": 5.781, "b": 6.132, "c": 9.868, "beta": 125.14}, "sites": [["Sr", "4e", 0.2771, 0.073, 0.748], ["Mg", "2a", 0, 0, 0], ["O", "4e", 0.147, 0.0268, 0.2486], ["O", "4e", 0.2238, 0.7191, 0.0501], ["O", "4e", 0.3592, 0.2007, 0.0514], ["H", "4e", 0.2758, 0.1853, 0.4681], ["H", "4e", 0.3027, 0.5742, 0.8118], ["H", "4e", 0.3043, 0.699, 0.9885]], "relaxed_in": "r²SCAN", "starting_structure": "a guess, made by putting other elements into another crystal's structure, and relaxing or resizing it with learned potentials"}, "values": {"electron_mass_mₑ": 0.45, "electron_masses_by_direction_mₑ": {"at 3° from a": 0.44, "across that direction": 0.46}, "electron_density_of_states_mass_mₑ": 0.44, "effective_density_of_conduction_states_at_300_K_per_cm3": 7.4e+18, "conduction_bottom_at": "Γ", "distance_to_the_next_conduction_band_eV": 1.92, "hole_mass_mₑ": 5.1, "hole_masses_by_direction_mₑ": {"at 18° from the normal to the bc plane": 3.0, "along b": 5.2, "at 18° from c": 14}, "hole_density_of_states_mass_mₑ": 5.5, "effective_density_of_valence_states_at_300_K_per_cm3": 3.2e+20, "valence_top_at": "Γ", "distance_to_the_next_valence_band_eV": 0.01}, "ground_state": {"method": "r²SCAN", "program": "dft", "energy_above_hull_meV_per_atom": 0, "magnetic_order": "none"}, "run_times": {"this_property": ["r²SCAN single point with band energies, 5 runs (30 atoms, 36 k-points): from 10 s (bands at 63 k-points) to 16 s (bands at 320 k-points) on 16 vCPUs, summing to 69 s.", "r²SCAN single point with band energies (30 atoms, 36 k-points, bands at 5 k-points): 10 s on 4 vCPUs (Intel Xeon).", "BoltzTraP2, band interpolation and Boltzmann transport (30 atoms, 9 bands, 509 irreducible k-points): 33 s on 4 vCPUs (AMD EPYC).", "Together these used 21 vCPU-minutes."]}}